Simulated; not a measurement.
{"material": "I4/m Zr₅Te₄(110) on Pnma Sr₂Si(001)", "family": "metals on semiconductors and insulators", "design": {"substrate": "Sr2Si", "film": "Zr5Te4", "fit": 1}, "method": "One abrupt interface between two stoichiometric slabs in vacuum, at 0 K, with the film strained to the substrate. Indices are on the axes of each space group's standard setting. Each crystal was relaxed beforehand in r²SCAN+rVV10 in VASP. The learned potential PET-MAD ranked its faces and endings, and with D3 chose the arrangement, and but for magnetic metals and some other magnets set the film's thinning and inner displacements and each slab's far face, which DFT holds as they are. r²SCAN+rVV10 in our DFT code (PAW, 480 eV, dipole correction) relaxed up to 6 Å on each side of the interface, and the same atoms of each slab alone, for up to three pairs of endings. The values are those of the pair with the highest work of separation less the cost of its two cuts, which is the potential's less what the bare slabs gain in DFT. Band edges are those of the unstrained bulk crystals in HSE06, plus any spin–orbit shift from r²SCAN in VASP, lined up by the atoms' potentials in each slab's middle, and followed to the interface along any field there.", "check_against_measurements": {"summary": "The barriers were compared with published measurements on 249 pairs, whatever face was measured and with a pair's two barriers related by its measured gap, and were 0.45 eV off for electrons and 0.53 for holes (root mean square), with the largest misses on wide gaps. Their differences between two substrates under one metal beat predicting none, though for electrons only narrowly without the gaps of over 5 eV, but those between two metals on one substrate didn't: they were 0.44 eV off against 0.38, though 70% of those measured at 0.2 eV or more had the right sign. The works were compared with those of 62 pairs, mostly from liquid drops on ceramics or glass and then raised by 28% (the median by which the solid metals' calculated surface energies exceed their liquids' measured surface tensions), and were 0.76 J/m² too high on average, most of all on nitrides, SiC and diamond, and their differences were worse than predicting none (1.04 against 0.54 J/m²). The dipole is unchecked. Where two metals' barriers were calculated to differ by 0.65 eV or more, the measured difference was typically a third of that, so a ranking of metals is the calculation's, and may not hold in real contacts. The 25 electron barriers that were calculated at 0.6 eV or less, with 1.5 eV or more for holes, were 0.5 eV too low on average. About a fifth of the library was added after this comparison: most of its magnets, ordered alloys and semimetals, every crystal of over 24 atoms, and those with Pr, Nd or a noble gas. Eleven electron barriers with those metals, seven of them Cr's, were then 0.77 eV off, or 0.43 without Cr on BN, which was 2.2 eV too low. Three more were stopped unfinished.", "properties": {"electron barrier": {"bar": "missed, with an error in a change of substrate of 0.63 eV, against a bar of 0.40 and 1.31 for predicting no change", "least_change_taken_as_resolved": "0.65 eV"}, "hole barrier": {"bar": "missed, with an error in a change of substrate of 0.80 eV, against a bar of 0.40 and 1.71 for predicting no change", "least_change_taken_as_resolved": "0.8 eV"}}, "failed": {"a barrier's change between two metals on one substrate": "an error of 0.44 eV, against a bar of 0.40 and 0.38 for predicting no change", "work of separation": "an error in a change of 1.04 J/m², against a bar of 0.45 and 0.54 for predicting no change"}}, "known_limit": "Against measurements of liquid metals on crystals with a gap, this method's works of separation did worse than predicting no change. They are those of ideal, clean faces, and can be many times the measured ones, above all on diamond, SiC and nitrides.", "warnings": ["Nothing tests how far the two crystals would react in time, or whether this interface could be grown. Other faces, endings or oxygen contents can give very different values."], "caution": "Some of these results are doubtful; see the notes after them.", "substrate": {"formula": "Sr2Si", "space_group": "Pnma", "lattice_lengths_A": [8.091, 5.12, 9.56], "face": "(001)", "cells_in_the_ending": 1, "outer_planes_before_relaxing": "Sr, SrSi at 0.8 Å, SrSi at 2.5 Å", "on_the_relaxed_bare_face": "each element's outermost atom lies at a depth of 0.0 Å for Sr and 0.8 Å for Si", "hse06_gap_eV": 0.79, "r2scan_rvv10_gap_without_spin_orbit_coupling_eV": 0.59, "spin_orbit_coupling_included": true, "bare_ionisation_energy_eV": 2.73, "bare_electron_affinity_eV": 1.93}, "film": {"formula": "Zr5Te4", "space_group": "I4/m", "lattice_lengths_A": [10.804, 10.804, 3.87], "face": "(110)", "cells_in_the_ending": 1, "outer_planes_before_relaxing": "ZrTe, Te at 0.8 Å, Zr at 2.1 Å, Zr at 2.5 Å", "on_the_relaxed_bare_face": "each element's outermost atom lies at a depth of 0.0 Å for Te and 0.4 Å for Zr", "note": "The lattice lengths are the unstrained crystal's, and the bare levels the strained film's.", "bare_work_function_eV": 3.7}, "fit": "4 cells of Zr₅Te₄(110) on 3 of Sr₂Si(001), with [001] along [100], in 124.3 Å² and 162 atoms; the film is strained by +4.5% and +0.5% in the plane and −1.6% along its normal", "values": {"electron_barrier_eV": 0.58, "hole_barrier_eV": 0.21, "work_of_separation_J_per_m2": 0.87, "shortest_distance_across_A": 2.73, "interface_dipole_eV": 1.18}, "standard_errors": {"electron_barrier_eV": 0.2, "hole_barrier_eV": 0.2, "interface_dipole_eV": 0.2}, "definitions": {"electron_barrier_eV": "The substrate's conduction edge less the Fermi level.", "hole_barrier_eV": "The Fermi level less the substrate's valence edge.", "work_of_separation_J_per_m2": "The energy to part the interface into two relaxed slabs, with the film still strained.", "shortest_distance_across_A": "The shortest distance between an atom of the substrate and one of the film.", "interface_dipole_eV": "How far joining raises the film's levels against the substrate's, from where a common vacuum level puts them.", "standard_errors": "Rough allowances for tied endings, a field in a slab, charge in r²SCAN's bands or a semimetal's gap on the k-mesh. They aren't statistical, and leave out the method's own error."}, "search": ["the learned potential PET-MAD, with D3's dispersion, relaxed 32 placings, and has a work of separation of 0.92 J/m² for this one", "Sr₂Si ends, before relaxing and in one cell of its face, in Sr, SrSi at 0.8 Å, SrSi at 2.5 Å", "Zr₅Te₄ ends, before relaxing and in one cell of its face, in ZrTe, Te at 0.8 Å, Zr at 2.1 Å, Zr at 2.5 Å"], "other_endings": [], "bonding": "shortest distance across 2.73 Å (Zr–Si, the film's atom first); contacts within 1.17 times their covalent radii and 0.7 Å of both atoms' shortest: Zr–Si 0.8 per nm² at 2.73 Å, Te–Sr 10.5 per nm² at 3.13–3.75 Å, Zr–Sr 5.6 per nm² at 3.37–4.09 Å", "structure": {"cell_A": [[0.0, 8.091, 0.0], [-15.361, 0.0, 0.0], [0.0, 0.0, 50.4]], "symbols": "Sr Si Sr Sr Si Sr Sr Si Sr Sr Si Sr Sr Si Sr Sr Si Sr Sr Si Sr Sr Si Sr Sr Si Sr Sr Si Sr Sr Si Sr Sr Si Sr Sr Si Sr Sr Si Sr Sr Si Sr Sr Si Sr Sr Si Sr Sr Si Sr Sr Si Sr Sr Si Sr Sr Si Sr Sr Si Sr Sr Si Sr Sr Si Sr Sr Si Sr Sr Si Sr Sr Si Sr Sr Si Sr Sr Si Sr Sr Si Sr Te Zr Te Zr Zr Zr Te Zr Te Te Zr Te Zr Zr Zr Te Zr Te Te Zr Te Zr Zr Zr Te Zr Te Te Zr Te Zr Zr Zr Te Zr Te Te Zr Te Zr Zr Zr Te Zr Te Te Zr Te Zr Zr Zr Te Zr Te Te Zr Te Zr Zr Zr Te Zr Te Te Zr Te Zr Zr Zr Te Zr Te", "substrate_atoms": 90, "positions_from_the_learned_potential_A": [[-6.4, 3.73, 6.75], [-8.96, 2.08, 7.53], [-8.97, 7.06, 7.39], [-6.4, 1.16, 9.12], [-6.41, 6.07, 9.17], [-8.96, 4.01, 9.97], [-8.96, 8.0, 11.42], [-6.4, 2.05, 12.13], [-6.4, 5.27, 12.36], [-8.96, 2.82, 13.85], [-8.96, 6.04, 14.09], [-6.4, 0.15, 14.78], [-6.4, 4.2, 16.21], [-8.96, 1.99, 16.91], [-8.96, 6.86, 17.14], [-6.4, 1.23, 18.63], [-6.4, 6.1, 18.87], [-8.96, 3.89, 19.56], [-8.96, 7.94, 20.99], [-6.4, 2.05, 21.69], [-6.4, 5.27, 21.92], [-8.96, 2.82, 23.41], [-8.96, 6.04, 23.65], [-6.36, 0.15, 24.34], [-6.43, 4.15, 25.83], [-8.95, 2.03, 26.54], [-8.95, 6.92, 26.77], [-6.44, 1.33, 28.36], [-6.4, 5.93, 28.67], [-9.12, 4.22, 29.22], [-1.28, 3.73, 6.75], [-3.84, 2.08, 7.53], [-3.85, 7.06, 7.39], [-1.28, 1.16, 9.12], [-1.29, 6.07, 9.17], [-3.84, 4.01, 9.97], [-3.84, 8.0, 11.42], [-1.28, 2.05, 12.13], [-1.28, 5.27, 12.36], [-3.84, 2.82, 13.85], [-3.84, 6.04, 14.09], [-1.28, 0.15, 14.78], [-1.28, 4.2, 16.21], [-3.84, 1.99, 16.91], [-3.84, 6.86, 17.14], [-1.28, 1.23, 18.63], [-1.28, 6.1, 18.87], [-3.84, 3.89, 19.56], [-3.84, 7.94, 20.99], [-1.28, 2.05, 21.69], [-1.28, 5.27, 21.92], [-3.84, 2.82, 23.41], [-3.84, 6.04, 23.65], [-1.29, 0.12, 24.45], [-1.29, 4.05, 25.69], [-3.88, 1.93, 26.43], [-3.85, 6.92, 26.81], [-1.27, 0.83, 28.75], [-1.21, 5.92, 28.17], [-3.57, 3.97, 28.79], [-11.52, 3.73, 6.75], [-14.08, 2.08, 7.53], [-14.09, 7.06, 7.39], [-11.52, 1.16, 9.12], [-11.53, 6.07, 9.17], [-14.08, 4.01, 9.97], [-14.08, 8.0, 11.42], [-11.52, 2.05, 12.13], [-11.52, 5.27, 12.36], [-14.08, 2.82, 13.85], [-14.08, 6.04, 14.09], [-11.52, 0.15, 14.78], [-11.52, 4.2, 16.21], [-14.08, 1.99, 16.91], [-14.08, 6.86, 17.14], [-11.52, 1.23, 18.63], [-11.52, 6.1, 18.87], [-14.08, 3.89, 19.56], [-14.08, 7.94, 20.99], [-11.52, 2.05, 21.69], [-11.52, 5.27, 21.92], [-14.08, 2.82, 23.41], [-14.08, 6.04, 23.65], [-11.55, 0.1, 24.41], [-11.46, 4.12, 25.7], [-14.11, 1.89, 26.4], [-14.1, 6.9, 26.66], [-11.53, 1.13, 28.32], [-11.59, 6.0, 28.12], [-14.15, 3.96, 28.65], [-15.02, 1.66, 43.65], [-5.23, 1.66, 43.24], [-3.11, 3.68, 42.84], [-0.42, 3.69, 41.6], [-13.35, 5.7, 41.08], [-3.23, 1.65, 40.67], [-0.54, 1.67, 39.42], [-13.8, 3.68, 38.76], [-3.94, 3.67, 38.63], [-15.07, 3.71, 36.12], [-5.21, 3.71, 35.98], [-3.12, 1.71, 35.39], [-0.44, 1.78, 34.08], [-13.36, 3.73, 33.63], [-3.22, 3.58, 33.14], [-0.5, 3.69, 31.76], [-13.78, 1.53, 31.52], [-4.15, 1.57, 30.95], [-7.34, 7.73, 43.65], [-12.91, 7.73, 43.24], [-10.79, 1.65, 42.84], [-8.1, 1.67, 41.6], [-5.67, 3.68, 41.08], [-10.91, 7.72, 40.67], [-8.22, 7.74, 39.42], [-6.11, 1.66, 38.76], [-11.62, 1.64, 38.63], [-7.39, 1.69, 36.12], [-12.9, 1.69, 35.98], [-10.77, 7.77, 35.32], [-8.1, 7.89, 34.05], [-5.66, 1.67, 33.6], [-10.82, 1.72, 33.15], [-8.1, 1.66, 31.66], [-6.14, 7.29, 31.11], [-11.55, 7.75, 31.22], [-15.02, 5.71, 43.65], [-5.23, 5.7, 43.24], [-3.11, 7.72, 42.84], [-0.42, 7.74, 41.6], [-13.35, 1.66, 41.08], [-3.23, 5.7, 40.67], [-0.54, 5.72, 39.42], [-13.8, 7.72, 38.76], [-3.94, 7.71, 38.63], [-15.07, 7.76, 36.12], [-5.21, 7.75, 35.98], [-3.1, 5.7, 35.3], [-0.43, 5.67, 34.05], [-13.34, 7.73, 33.66], [-3.25, 7.86, 33.24], [-0.61, 7.8, 31.99], [-13.82, 5.98, 31.31], [-3.74, 5.78, 31.34], [-7.34, 3.68, 43.65], [-12.91, 3.68, 43.24], [-10.79, 5.7, 42.84], [-8.1, 5.71, 41.6], [-5.67, 7.73, 41.08], [-10.91, 3.67, 40.67], [-8.22, 3.7, 39.42], [-6.11, 5.7, 38.76], [-11.62, 5.69, 38.63], [-7.39, 5.73, 36.12], [-12.9, 5.73, 35.98], [-10.79, 3.68, 35.33], [-8.08, 3.56, 34.05], [-5.67, 5.74, 33.63], [-10.99, 5.69, 33.19], [-8.32, 5.71, 32.1], [-6.08, 3.98, 31.37], [-11.79, 3.69, 31.06]], "relaxed_positions_A": [[-6.4, 3.73, 6.75], [-8.96, 2.08, 7.53], [-8.97, 7.06, 7.39], [-6.4, 1.16, 9.12], [-6.41, 6.07, 9.17], [-8.96, 4.01, 9.97], [-8.96, 8.0, 11.42], [-6.4, 2.05, 12.13], [-6.4, 5.27, 12.36], [-8.96, 2.82, 13.85], [-8.96, 6.04, 14.09], [-6.4, 0.15, 14.78], [-6.4, 4.2, 16.21], [-8.96, 1.99, 16.91], [-8.96, 6.86, 17.14], [-6.4, 1.23, 18.63], [-6.4, 6.1, 18.87], [-8.96, 3.89, 19.56], [-8.96, 7.94, 20.99], [-6.4, 2.05, 21.69], [-6.4, 5.27, 21.92], [-8.96, 2.82, 23.41], [-8.96, 6.04, 23.65], [-6.36, 0.17, 24.31], [-6.44, 4.16, 25.8], [-8.96, 2.06, 26.54], [-8.96, 6.95, 26.75], [-6.43, 1.34, 28.34], [-6.39, 5.99, 28.61], [-9.1, 4.24, 29.25], [-1.28, 3.73, 6.75], [-3.84, 2.08, 7.53], [-3.85, 7.06, 7.39], [-1.28, 1.16, 9.12], [-1.29, 6.07, 9.17], [-3.84, 4.01, 9.97], [-3.84, 8.0, 11.42], [-1.28, 2.05, 12.13], [-1.28, 5.27, 12.36], [-3.84, 2.82, 13.85], [-3.84, 6.04, 14.09], [-1.28, 0.15, 14.78], [-1.28, 4.2, 16.21], [-3.84, 1.99, 16.91], [-3.84, 6.86, 17.14], [-1.28, 1.23, 18.63], [-1.28, 6.1, 18.87], [-3.84, 3.89, 19.56], [-3.84, 7.94, 20.99], [-1.28, 2.05, 21.69], [-1.28, 5.27, 21.92], [-3.84, 2.82, 23.41], [-3.84, 6.04, 23.65], [-1.29, 0.14, 24.42], [-1.3, 4.06, 25.67], [-3.89, 1.95, 26.41], [-3.86, 6.95, 26.74], [-1.32, 0.82, 28.79], [-1.24, 5.91, 28.15], [-3.64, 4.01, 28.76], [-11.52, 3.73, 6.75], [-14.08, 2.08, 7.53], [-14.09, 7.06, 7.39], [-11.52, 1.16, 9.12], [-11.53, 6.07, 9.17], [-14.08, 4.01, 9.97], [-14.08, 8.0, 11.42], [-11.52, 2.05, 12.13], [-11.52, 5.27, 12.36], [-14.08, 2.82, 13.85], [-14.08, 6.04, 14.09], [-11.52, 0.15, 14.78], [-11.52, 4.2, 16.21], [-14.08, 1.99, 16.91], [-14.08, 6.86, 17.14], [-11.52, 1.23, 18.63], [-11.52, 6.1, 18.87], [-14.08, 3.89, 19.56], [-14.08, 7.94, 20.99], [-11.52, 2.05, 21.69], [-11.52, 5.27, 21.92], [-14.08, 2.82, 23.41], [-14.08, 6.04, 23.65], [-11.56, 0.12, 24.37], [-11.48, 4.14, 25.69], [-14.11, 1.91, 26.4], [-14.12, 6.93, 26.67], [-11.53, 1.13, 28.33], [-11.62, 5.98, 28.16], [-14.17, 3.96, 28.66], [-15.01, 1.62, 43.67], [-5.22, 1.62, 43.27], [-3.1, 3.64, 42.87], [-0.42, 3.65, 41.62], [-13.34, 5.67, 41.1], [-3.22, 1.61, 40.7], [-0.54, 1.63, 39.44], [-13.79, 3.64, 38.79], [-3.93, 3.63, 38.65], [-15.07, 3.67, 36.14], [-5.21, 3.67, 36.0], [-3.11, 1.68, 35.42], [-0.46, 1.76, 34.09], [-13.33, 3.7, 33.63], [-3.12, 3.54, 33.15], [-0.42, 3.63, 31.78], [-13.72, 1.43, 31.51], [-4.13, 1.55, 30.98], [-7.33, 7.69, 43.67], [-12.9, 7.69, 43.27], [-10.78, 1.62, 42.87], [-8.1, 1.63, 41.62], [-5.66, 3.64, 41.1], [-10.9, 7.68, 40.7], [-8.22, 7.7, 39.44], [-6.11, 1.62, 38.79], [-11.61, 1.6, 38.65], [-7.39, 1.65, 36.14], [-12.89, 1.65, 36.0], [-10.76, 7.74, 35.32], [-8.12, 7.86, 34.05], [-5.63, 1.6, 33.6], [-10.73, 1.68, 33.13], [-8.02, 1.62, 31.68], [-6.11, 7.2, 31.04], [-11.45, 7.66, 31.21], [-15.01, 5.67, 43.67], [-5.22, 5.66, 43.27], [-3.1, 7.68, 42.87], [-0.42, 7.7, 41.62], [-13.34, 1.62, 41.1], [-3.22, 5.66, 40.7], [-0.54, 5.68, 39.44], [-13.79, 7.68, 38.79], [-3.93, 7.67, 38.65], [-15.07, 7.72, 36.14], [-5.21, 7.71, 36.0], [-3.08, 5.64, 35.32], [-0.45, 5.6, 34.03], [-13.31, 7.7, 33.67], [-3.16, 7.83, 33.27], [-0.57, 7.77, 32.03], [-13.79, 6.01, 31.31], [-3.66, 5.77, 31.35], [-7.33, 3.64, 43.67], [-12.9, 3.64, 43.27], [-10.78, 5.66, 42.87], [-8.1, 5.67, 41.62], [-5.66, 7.69, 41.1], [-10.9, 3.63, 40.7], [-8.22, 3.66, 39.44], [-6.11, 5.66, 38.79], [-11.61, 5.65, 38.65], [-7.39, 5.69, 36.14], [-12.89, 5.69, 36.0], [-10.78, 3.63, 35.34], [-8.1, 3.51, 34.04], [-5.63, 5.72, 33.68], [-10.87, 5.65, 33.23], [-8.26, 5.69, 32.12], [-6.02, 3.95, 31.47], [-11.78, 3.66, 31.08]], "largest_force_eV_per_A": 0.016}, "notes_on_the_results": {"warnings": ["The Fermi level has reached r²SCAN's own valence band, whose carriers hold it back, so the barriers are less sure. The edges are read just behind the relaxed atoms."]}, "run_times": ["structure search with the learned potential PET-MAD and D3 (162 atoms): 244 s on 16 vCPUs (AMD EPYC).", "r²SCAN+rVV10 potentials and edges of a bulk crystal in our DFT code (12 atoms): 6 s on 16 vCPUs (AMD EPYC).", "HSE06 band edges of a bulk crystal in our DFT code (12 atoms): 10 s on 16 vCPUs (AMD EPYC).", "r²SCAN+rVV10 relaxation of a slab in our DFT code, 3 runs (72 to 162 atoms): 101 to 1,112 s each on 16 vCPUs (AMD EPYC).", "r²SCAN+rVV10 single point of a slab in our DFT code, 3 runs (72 to 162 atoms): 68 to 370 s each on 16 vCPUs (AMD EPYC)."]}